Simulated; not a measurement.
{"formula": "Fr2O2", "space_group": "Immm", "property": "Bader charges", "method": {"name": "r²SCAN+rVV10, with Bader's analysis of the density", "program": "our DFT code", "known_error": "In our tests on over 100 crystals, our DFT code's and VASP's mean charges of an element differed by 0.01 e in the median, and by about 0.3 e at most, in perchlorates, where our DFT code's match a calculation with all the electrons."}, "notes": ["A Bader charge is not an oxidation state: in a salt it's usually smaller, and in an alloy it also counts how the atoms share the space.", "Our own script averages the atoms' charges, and gives any maximum of the density on a bond between two like atoms of a non-metal or metalloid to those atoms.", "The values leave out spin–orbit coupling.", "The remaining notes are on the crystal's structure and ground state.", "Nearly all the compounds of Fr from which the hull is built are copies of like elements' compounds, so a missing competing phase is likelier than usual.", "The gap in r²SCAN+rVV10 is typically 20 to 30% too narrow, by our tests."], "values": {"mean_charges_e": {"Fr": 0.82, "O": -0.82}, "mean_basin_volumes_Å3": {"Fr": 38.7, "O": 15.6}}, "structure": {"cell": {"a": 4.308, "b": 6.609, "c": 7.72}, "sites": [["Fr", "4i", 0, 0, 0.2516], ["O", "4g", 0, 0.3864, 0]], "relaxed_in": "r²SCAN+rVV10", "starting_structure": "a guess, made by putting other elements into another crystal's structure, with its cell estimated from like compounds, by learned potentials and a fit to DFT's volumes"}, "ground_state": {"method": "r²SCAN+rVV10", "program": "our DFT code", "energy_above_hull_meV_per_atom": 0, "magnetic_order": "none"}, "run_times": {"this_property": ["Our DFT code, r²SCAN+rVV10 single point with Bader charges (4 atoms, 360 k-points): 19 s on 4 vCPUs (Intel Xeon)."]}}